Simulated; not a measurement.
{"material": "Immm V₃B₄(001) on I-42d AgAlTe₂(110)", "family": "metals on semiconductors and insulators", "design": {"substrate": "AgAlTe2", "film": "V3B4", "fit": 1}, "method": "One abrupt interface between two stoichiometric slabs in vacuum, at 0 K, with the film strained to the substrate. Indices are on the axes of each space group's standard setting. Each crystal was relaxed beforehand in r²SCAN+rVV10 in VASP. The learned potential PET-MAD ranked its faces and endings, and with D3 chose the arrangement, and but for magnetic metals and some other magnets set the film's thinning and inner displacements and each slab's far face, which DFT holds as they are. r²SCAN+rVV10 in our DFT code (PAW, 480 eV, dipole correction) relaxed up to 6 Å on each side of the interface, and the same atoms of each slab alone, for up to three pairs of endings. The values are those of the pair with the highest work of separation less the cost of its two cuts, which is the potential's less what the bare slabs gain in DFT. Band edges are those of the unstrained bulk crystals in HSE06, plus any spin–orbit shift from r²SCAN in VASP, lined up by the atoms' potentials in each slab's middle, and followed to the interface along any field there.", "check_against_measurements": {"summary": "The barriers were compared with published measurements on 249 pairs, whatever face was measured and with a pair's two barriers related by its measured gap, and were 0.45 eV off for electrons and 0.53 for holes (root mean square), with the largest misses on wide gaps. Their differences between two substrates under one metal beat predicting none, though for electrons only narrowly without the gaps of over 5 eV, but those between two metals on one substrate didn't: they were 0.44 eV off against 0.38, though 70% of those measured at 0.2 eV or more had the right sign. The works were compared with those of 62 pairs, mostly from liquid drops on ceramics or glass and then raised by 28% (the median by which the solid metals' calculated surface energies exceed their liquids' measured surface tensions), and were 0.76 J/m² too high on average, most of all on nitrides, SiC and diamond, and their differences were worse than predicting none (1.04 against 0.54 J/m²). The dipole is unchecked. Where two metals' barriers were calculated to differ by 0.65 eV or more, the measured difference was typically a third of that, so a ranking of metals is the calculation's, and may not hold in real contacts. The 25 electron barriers that were calculated at 0.6 eV or less, with 1.5 eV or more for holes, were 0.5 eV too low on average. About a fifth of the library was added after this comparison: most of its magnets, ordered alloys and semimetals, every crystal of over 24 atoms, and those with Pr, Nd or a noble gas. Eleven electron barriers with those metals, seven of them Cr's, were then 0.77 eV off, or 0.43 without Cr on BN, which was 2.2 eV too low. Three more were stopped unfinished.", "properties": {"electron barrier": {"bar": "missed, with an error in a change of substrate of 0.63 eV, against a bar of 0.40 and 1.31 for predicting no change", "least_change_taken_as_resolved": "0.65 eV"}, "hole barrier": {"bar": "missed, with an error in a change of substrate of 0.80 eV, against a bar of 0.40 and 1.71 for predicting no change", "least_change_taken_as_resolved": "0.8 eV"}}, "failed": {"a barrier's change between two metals on one substrate": "an error of 0.44 eV, against a bar of 0.40 and 0.38 for predicting no change", "work of separation": "an error in a change of 1.04 J/m², against a bar of 0.45 and 0.54 for predicting no change"}}, "known_limit": "Against measurements of liquid metals on crystals with a gap, this method's works of separation did worse than predicting no change. They are those of ideal, clean faces, and can be many times the measured ones, above all on diamond, SiC and nitrides. Our DFT code often warns that a k-mesh, which is shifted off Γ, lacks the crystal's symmetry. For 107 bulk crystals with that warning, the HSE06 gaps were within 0.1 eV of VASP's. Its effect on the slabs is untested.", "warnings": ["Nothing tests how far the two crystals would react in time, or whether this interface could be grown. Other faces, endings or oxygen contents can give very different values."], "caution": "Some of these results are doubtful; see the notes after them.", "substrate": {"formula": "AgAlTe2", "space_group": "I-42d", "lattice_lengths_A": [6.338, 6.338, 12.03], "face": "(110)", "cells_in_the_ending": 1, "outer_planes_before_relaxing": "AgAlTe₂, AgAlTe₂ at 2.3 Å", "on_the_relaxed_bare_face": "each element's outermost atom lies at a depth of 0.0 Å for Te, 1.2 Å for Al and 1.3 Å for Ag", "hse06_gap_eV": 1.96, "r2scan_rvv10_gap_without_spin_orbit_coupling_eV": 1.71, "spin_orbit_coupling_included": true, "bare_ionisation_energy_eV": 5.51, "bare_electron_affinity_eV": 3.55}, "film": {"formula": "V3B4", "space_group": "Immm", "lattice_lengths_A": [2.967, 3.022, 13.148], "face": "(001)", "cells_in_the_ending": 1, "outer_planes_before_relaxing": "V, B at 0.7 Å, B at 1.6 Å, V at 2.5 Å", "on_the_relaxed_bare_face": "each element's outermost atom lies at a depth of 0.0 Å for V and 0.6 Å for B", "note": "The lattice lengths are the unstrained crystal's, and the bare levels the strained film's.", "bare_work_function_eV": 4.06}, "fit": "12 cells of V₃B₄(001) on 2 of AgAlTe₂(110), with [100] along [1-10], in 107.8 Å² and 240 atoms; the film is strained by +0.7% and −0.5% in the plane and +0.1% along its normal", "values": {"electron_barrier_eV": 0.99, "hole_barrier_eV": 0.97, "work_of_separation_J_per_m2": 2.26, "shortest_distance_across_A": 2.27, "interface_dipole_eV": -0.48}, "standard_errors": {}, "definitions": {"electron_barrier_eV": "The substrate's conduction edge less the Fermi level.", "hole_barrier_eV": "The Fermi level less the substrate's valence edge.", "work_of_separation_J_per_m2": "The energy to part the interface into two relaxed slabs, with the film still strained.", "shortest_distance_across_A": "The shortest distance between an atom of the substrate and one of the film.", "interface_dipole_eV": "How far joining raises the film's levels against the substrate's, from where a common vacuum level puts them."}, "search": ["the learned potential PET-MAD, with D3's dispersion, relaxed 32 placings, and has a work of separation of 2.43 J/m² for this one", "AgAlTe₂ ends, before relaxing and in one cell of its face, in AgAlTe₂, AgAlTe₂ at 2.3 Å", "V₃B₄ ends, before relaxing and in one cell of its face, in V, B at 0.7 Å, B at 1.6 Å, V at 2.5 Å"], "other_endings": [], "bonding": "shortest distance across 2.27 Å (B–Al, the film's atom first); contacts within 1.17 times their covalent radii and 0.7 Å of both atoms' shortest: B–Al 1.9 per nm² at 2.27–2.28 Å, B–Ag 1.9 per nm² at 2.48–2.55 Å, V–Al 7.4 per nm² at 2.63–2.75 Å, V–Te 13.0 per nm² at 2.68–3.04 Å, V–Ag 7.4 per nm² at 2.73–3.02 Å", "structure": {"cell_A": [[5.355, 7.187, 0.0], [-9.647, 7.187, 0.0], [0.0, 0.0, 46.08]], "symbols": "Te Ag Al Te Te Ag Al Te Te Ag Al Te Te Ag Al Te Te Ag Al Te Te Ag Al Te Te Ag Al Te Te Ag Al Te Te Ag Al Te Te Ag Al Te Te Ag Al Te Te Ag Al Te Te Ag Al Te Te Ag Al Te Te Ag Al Te Te Ag Al Te Te Ag Al Te Te Ag Al Te V B B V B B V V B B V B B V V B B V B B V V B B V B B V V B B V B B V V B B V B B V V B B V B B V V B B V B B V V B B V B B V V B B V B B V V B B V B B V V B B V B B V V B B V B B V V B B V B B V V B B V B B V V B B V B B V V B B V B B V V B B V B B V V B B V B B V V B B V B B V V B B V B B V V B B V B B V V B B V B B V V B B V B B V", "substrate_atoms": 72, "positions_from_the_learned_potential_A": [[0.2, 2.84, 7.08], [-0.34, 0.5, 8.34], [2.14, 3.8, 8.34], [2.62, 6.29, 7.72], [-5.67, 9.89, 9.81], [-0.66, 3.46, 9.62], [-5.91, 7.27, 9.9], [-0.85, 6.29, 10.05], [2.86, 6.36, 12.04], [-6.97, 10.78, 12.13], [0.0, 0.0, 12.13], [0.08, 2.62, 12.22], [-0.99, 6.22, 14.28], [-5.9, 7.19, 14.37], [-1.07, 3.59, 14.37], [-5.71, 9.96, 14.46], [0.19, 2.77, 16.52], [0.0, 0.0, 16.61], [-6.97, 10.78, 16.61], [2.76, 6.22, 16.7], [-5.82, 9.81, 18.76], [-1.07, 3.59, 18.85], [-5.9, 7.19, 18.85], [-0.89, 6.36, 18.94], [2.87, 6.37, 20.98], [2.68, 3.62, 21.06], [5.35, 7.19, 21.07], [0.12, 2.6, 21.16], [-0.9, 6.31, 23.16], [-6.18, 7.15, 23.23], [-1.05, 3.65, 23.23], [-5.81, 9.89, 23.42], [0.45, 3.62, 25.44], [-7.98, 7.44, 25.7], [-6.2, 9.61, 26.07], [2.78, 6.7, 25.78], [-1.94, 10.03, 7.08], [-2.49, 7.69, 8.34], [-0.0, 10.99, 8.34], [-4.88, 6.29, 7.72], [-3.52, 2.7, 9.81], [-2.8, 10.65, 9.62], [1.59, 7.27, 9.9], [-8.35, 6.29, 10.05], [-4.64, 6.36, 12.04], [0.53, 10.78, 12.13], [-2.15, 7.19, 12.13], [-2.07, 9.81, 12.22], [-3.14, 13.4, 14.28], [1.6, 7.19, 14.37], [-3.22, 10.78, 14.37], [-3.56, 2.77, 14.46], [-1.96, 9.96, 16.52], [-2.15, 7.19, 16.61], [0.53, 10.78, 16.61], [-4.74, 6.22, 16.7], [1.68, 9.81, 18.76], [-3.22, 10.78, 18.85], [1.6, 7.19, 18.85], [-8.39, 6.36, 18.94], [-4.65, 6.41, 21.02], [-4.81, 3.64, 21.06], [-2.17, 7.24, 21.06], [-2.04, 9.86, 21.2], [-3.43, 13.32, 23.33], [1.71, 7.38, 23.25], [-3.35, 10.67, 23.3], [-3.52, 2.95, 23.44], [-2.3, 10.03, 25.71], [-1.66, 5.94, 25.79], [-3.19, 3.57, 26.04], [-5.44, 5.67, 25.69], [-3.24, 3.64, 39.0], [-3.56, 5.74, 38.48], [-4.45, 4.54, 37.52], [-2.35, 4.84, 36.62], [-4.45, 4.54, 35.79], [-3.56, 5.74, 34.86], [-1.46, 6.04, 34.18], [-1.15, 3.94, 32.54], [-1.46, 6.04, 31.87], [-2.35, 4.84, 30.94], [-4.45, 4.54, 30.1], [-2.35, 4.84, 29.2], [-1.45, 6.04, 28.27], [-3.59, 5.74, 27.68], [-0.83, 1.84, 39.0], [-1.15, 3.94, 38.48], [-2.04, 2.74, 37.52], [0.06, 3.04, 36.62], [-2.04, 2.74, 35.79], [-1.15, 3.94, 34.86], [0.95, 4.24, 34.18], [1.27, 2.14, 32.54], [0.95, 4.23, 31.89], [0.06, 3.04, 30.95], [-2.04, 2.74, 30.09], [0.06, 3.03, 29.22], [0.97, 4.24, 28.36], [-1.13, 3.91, 27.64], [-8.07, 7.23, 39.0], [1.27, 2.14, 38.48], [0.37, 0.94, 37.52], [-7.18, 8.43, 36.62], [0.37, 0.94, 35.79], [1.27, 2.14, 34.86], [-6.28, 9.63, 34.18], [-5.97, 7.53, 32.54], [-6.28, 9.63, 31.87], [-7.18, 8.43, 30.94], [0.38, 0.94, 30.08], [-7.18, 8.43, 29.19], [-6.29, 9.64, 28.32], [1.25, 2.17, 27.63], [-5.66, 5.44, 39.0], [-5.97, 7.53, 38.48], [-6.86, 6.33, 37.52], [-4.76, 6.63, 36.62], [-6.86, 6.33, 35.79], [-5.97, 7.53, 34.86], [-3.87, 7.83, 34.18], [-3.56, 5.74, 32.54], [-3.87, 7.83, 31.89], [-4.76, 6.64, 30.96], [-6.86, 6.33, 30.09], [-4.76, 6.64, 29.24], [-3.87, 7.84, 28.31], [-5.95, 7.51, 27.65], [-1.46, 6.04, 39.0], [-1.77, 8.13, 38.48], [-2.67, 6.93, 37.52], [-0.57, 7.23, 36.62], [-2.67, 6.93, 35.79], [-1.77, 8.13, 34.86], [0.32, 8.43, 34.18], [0.64, 6.33, 32.54], [0.32, 8.43, 31.88], [-0.57, 7.23, 30.94], [-2.66, 6.93, 30.09], [-0.55, 7.23, 29.18], [0.32, 8.43, 28.25], [-1.8, 8.17, 27.66], [0.95, 4.24, 39.0], [0.64, 6.33, 38.48], [-0.25, 5.14, 37.52], [1.84, 5.44, 36.62], [-0.25, 5.14, 35.79], [0.64, 6.33, 34.86], [2.74, 6.63, 34.18], [3.05, 4.54, 32.54], [2.74, 6.63, 31.89], [1.84, 5.43, 30.97], [-0.25, 5.14, 30.09], [1.85, 5.43, 29.25], [2.74, 6.64, 28.45], [0.72, 6.32, 27.63], [-6.28, 9.63, 39.0], [3.05, 4.54, 38.48], [2.16, 3.34, 37.52], [-5.39, 10.83, 36.62], [2.16, 3.34, 35.79], [3.05, 4.54, 34.86], [-4.5, 12.02, 34.18], [-4.18, 9.93, 32.54], [-4.5, 12.03, 31.88], [-5.39, 10.83, 30.94], [2.16, 3.34, 30.09], [-5.39, 10.84, 29.2], [-4.49, 12.03, 28.25], [3.05, 4.59, 27.65], [-3.87, 7.83, 39.0], [-4.18, 9.93, 38.48], [-5.08, 8.73, 37.52], [-2.98, 9.03, 36.62], [-5.08, 8.73, 35.79], [-4.18, 9.93, 34.86], [-2.09, 10.23, 34.18], [-1.77, 8.13, 32.54], [-2.09, 10.23, 31.89], [-2.98, 9.02, 30.96], [-5.08, 8.73, 30.09], [-2.99, 9.01, 29.25], [-2.08, 10.22, 28.43], [-4.16, 9.93, 27.67], [0.33, 8.43, 39.0], [0.01, 10.53, 38.48], [-0.88, 9.33, 37.52], [1.22, 9.63, 36.62], [-0.88, 9.33, 35.79], [0.01, 10.53, 34.86], [-3.25, 3.64, 34.18], [2.42, 8.73, 32.54], [-3.24, 3.64, 31.87], [1.21, 9.63, 30.94], [-0.88, 9.32, 30.1], [1.19, 9.63, 29.18], [-3.26, 3.64, 28.3], [-0.06, 10.57, 27.59], [2.74, 6.64, 39.0], [2.42, 8.73, 38.48], [1.53, 7.53, 37.52], [3.63, 7.83, 36.62], [1.53, 7.53, 35.79], [2.42, 8.73, 34.86], [-0.83, 1.84, 34.18], [4.84, 6.93, 32.54], [-0.83, 1.84, 31.89], [3.63, 7.84, 30.96], [1.53, 7.53, 30.1], [3.64, 7.84, 29.25], [-0.84, 1.84, 28.3], [2.43, 8.69, 27.67], [-4.5, 12.03, 39.0], [4.84, 6.93, 38.48], [3.94, 5.74, 37.52], [-3.61, 13.22, 36.62], [3.94, 5.73, 35.79], [4.84, 6.93, 34.86], [-8.07, 7.23, 34.18], [-2.4, 12.32, 32.54], [-8.07, 7.23, 31.87], [-3.6, 13.22, 30.93], [3.95, 5.74, 30.11], [-3.59, 13.21, 29.17], [-8.08, 7.22, 28.26], [4.78, 6.93, 27.66], [-2.09, 10.23, 39.0], [-2.4, 12.32, 38.48], [-3.29, 11.13, 37.52], [-1.19, 11.42, 36.62], [-3.29, 11.13, 35.79], [-2.4, 12.32, 34.86], [-5.66, 5.44, 34.18], [0.01, 10.53, 32.54], [-5.66, 5.44, 31.89], [-1.19, 11.42, 30.97], [-3.29, 11.13, 30.1], [-1.19, 11.42, 29.25], [-5.66, 5.43, 28.42], [-2.33, 12.25, 27.59]], "relaxed_positions_A": [[0.2, 2.84, 7.08], [-0.34, 0.5, 8.34], [2.14, 3.8, 8.34], [2.62, 6.29, 7.72], [-5.67, 9.89, 9.81], [-0.66, 3.46, 9.62], [-5.91, 7.27, 9.9], [-0.85, 6.29, 10.05], [2.86, 6.36, 12.04], [-6.97, 10.78, 12.13], [0.0, 0.0, 12.13], [0.08, 2.62, 12.22], [-0.99, 6.22, 14.28], [-5.9, 7.19, 14.37], [-1.07, 3.59, 14.37], [-5.71, 9.96, 14.46], [0.19, 2.77, 16.52], [0.0, 0.0, 16.61], [-6.97, 10.78, 16.61], [2.76, 6.22, 16.7], [-5.82, 9.81, 18.76], [-1.07, 3.59, 18.85], [-5.9, 7.19, 18.85], [-0.89, 6.36, 18.94], [2.87, 6.36, 20.99], [2.66, 3.62, 21.06], [5.36, 7.18, 21.09], [0.11, 2.59, 21.14], [-0.95, 6.27, 23.16], [-6.2, 7.15, 23.18], [-1.12, 3.59, 23.21], [-5.82, 9.88, 23.41], [0.38, 3.6, 25.42], [-8.01, 7.43, 25.75], [-6.21, 9.63, 26.06], [2.76, 6.67, 25.79], [-1.94, 10.03, 7.08], [-2.49, 7.69, 8.34], [-0.0, 10.99, 8.34], [-4.88, 6.29, 7.72], [-3.52, 2.7, 9.81], [-2.8, 10.65, 9.62], [1.59, 7.27, 9.9], [-8.35, 6.29, 10.05], [-4.64, 6.36, 12.04], [0.53, 10.78, 12.13], [-2.15, 7.19, 12.13], [-2.07, 9.81, 12.22], [-3.14, 13.4, 14.28], [1.6, 7.19, 14.37], [-3.22, 10.78, 14.37], [-3.56, 2.77, 14.46], [-1.96, 9.96, 16.52], [-2.15, 7.19, 16.61], [0.53, 10.78, 16.61], [-4.74, 6.22, 16.7], [1.68, 9.81, 18.76], [-3.22, 10.78, 18.85], [1.6, 7.19, 18.85], [-8.39, 6.36, 18.94], [-4.65, 6.38, 21.0], [-4.81, 3.63, 21.06], [-2.17, 7.25, 21.07], [-2.05, 9.86, 21.19], [-3.44, 13.33, 23.37], [1.66, 7.33, 23.27], [-3.36, 10.66, 23.31], [-3.59, 2.89, 23.47], [-2.32, 10.05, 25.73], [-1.63, 5.99, 25.82], [-3.2, 3.57, 26.04], [-5.4, 5.72, 25.68], [-3.24, 3.64, 39.04], [-3.55, 5.74, 38.52], [-4.44, 4.54, 37.55], [-2.35, 4.84, 36.66], [-4.44, 4.54, 35.82], [-3.55, 5.74, 34.89], [-1.45, 6.04, 34.22], [-1.14, 3.94, 32.58], [-1.45, 6.03, 31.9], [-2.34, 4.84, 30.97], [-4.44, 4.54, 30.12], [-2.34, 4.84, 29.21], [-1.45, 6.04, 28.29], [-3.6, 5.74, 27.7], [-0.83, 1.84, 39.04], [-1.14, 3.94, 38.52], [-2.03, 2.74, 37.55], [0.07, 3.04, 36.66], [-2.03, 2.74, 35.82], [-1.14, 3.94, 34.89], [0.96, 4.24, 34.22], [1.27, 2.14, 32.58], [0.96, 4.24, 31.91], [0.06, 3.04, 30.97], [-2.04, 2.75, 30.11], [0.06, 3.04, 29.23], [0.98, 4.25, 28.36], [-1.13, 3.9, 27.65], [-8.06, 7.23, 39.04], [1.27, 2.14, 38.52], [0.38, 0.94, 37.55], [-7.17, 8.43, 36.66], [0.38, 0.94, 35.82], [1.27, 2.14, 34.89], [-6.28, 9.63, 34.22], [-5.96, 7.53, 32.58], [-6.28, 9.63, 31.9], [-7.17, 8.43, 30.96], [0.39, 0.94, 30.11], [-7.18, 8.43, 29.21], [-6.27, 9.63, 28.33], [1.26, 2.19, 27.65], [-5.65, 5.44, 39.04], [-5.96, 7.53, 38.52], [-6.86, 6.33, 37.55], [-4.76, 6.63, 36.66], [-6.86, 6.33, 35.82], [-5.96, 7.53, 34.89], [-3.87, 7.83, 34.22], [-3.55, 5.74, 32.58], [-3.86, 7.83, 31.91], [-4.76, 6.64, 30.99], [-6.86, 6.34, 30.12], [-4.75, 6.65, 29.26], [-3.86, 7.84, 28.33], [-5.93, 7.51, 27.66], [-1.45, 6.04, 39.04], [-1.77, 8.13, 38.52], [-2.66, 6.93, 37.55], [-0.56, 7.23, 36.66], [-2.66, 6.93, 35.82], [-1.77, 8.13, 34.89], [0.33, 8.43, 34.22], [0.65, 6.34, 32.58], [0.33, 8.43, 31.91], [-0.56, 7.23, 30.96], [-2.65, 6.93, 30.12], [-0.55, 7.23, 29.2], [0.33, 8.43, 28.3], [-1.78, 8.17, 27.68], [0.96, 4.24, 39.04], [0.65, 6.33, 38.52], [-0.25, 5.14, 37.55], [1.85, 5.44, 36.66], [-0.25, 5.14, 35.82], [0.65, 6.33, 34.89], [2.74, 6.63, 34.22], [3.06, 4.54, 32.58], [2.74, 6.64, 31.91], [1.85, 5.44, 30.99], [-0.25, 5.14, 30.12], [1.85, 5.43, 29.26], [2.75, 6.64, 28.46], [0.72, 6.32, 27.64], [-6.28, 9.63, 39.04], [3.06, 4.54, 38.52], [2.16, 3.34, 37.55], [-5.38, 10.83, 36.66], [2.16, 3.34, 35.82], [3.06, 4.54, 34.89], [-4.49, 12.03, 34.22], [-4.18, 9.93, 32.58], [-4.49, 12.03, 31.91], [-5.38, 10.83, 30.97], [2.16, 3.34, 30.11], [-5.38, 10.84, 29.23], [-4.49, 12.03, 28.31], [3.06, 4.59, 27.68], [-3.86, 7.83, 39.04], [-4.18, 9.93, 38.52], [-5.07, 8.73, 37.55], [-2.97, 9.03, 36.66], [-5.07, 8.73, 35.82], [-4.18, 9.93, 34.89], [-2.08, 10.23, 34.22], [-1.77, 8.13, 32.58], [-2.08, 10.23, 31.91], [-2.97, 9.03, 30.98], [-5.08, 8.73, 30.12], [-2.97, 9.01, 29.25], [-2.08, 10.23, 28.43], [-4.15, 9.93, 27.68], [0.33, 8.43, 39.04], [0.02, 10.53, 38.52], [-0.87, 9.33, 37.55], [1.22, 9.63, 36.66], [-0.87, 9.33, 35.82], [0.02, 10.53, 34.89], [-3.24, 3.64, 34.22], [2.43, 8.73, 32.58], [-3.24, 3.64, 31.9], [1.22, 9.63, 30.97], [-0.87, 9.32, 30.12], [1.21, 9.64, 29.21], [-3.25, 3.64, 28.32], [-0.04, 10.58, 27.62], [2.74, 6.64, 39.04], [2.43, 8.73, 38.52], [1.54, 7.53, 37.55], [3.64, 7.83, 36.66], [1.54, 7.53, 35.82], [2.43, 8.73, 34.89], [-0.83, 1.84, 34.22], [4.84, 6.93, 32.58], [-0.82, 1.85, 31.91], [3.64, 7.84, 30.99], [1.53, 7.54, 30.13], [3.65, 7.84, 29.26], [-0.83, 1.83, 28.33], [2.43, 8.69, 27.67], [-4.49, 12.03, 39.04], [4.84, 6.93, 38.52], [3.95, 5.74, 37.55], [-3.6, 13.22, 36.66], [3.95, 5.74, 35.82], [4.84, 6.93, 34.89], [-8.06, 7.23, 34.22], [-2.39, 12.32, 32.58], [-8.06, 7.23, 31.9], [-3.6, 13.22, 30.96], [3.96, 5.73, 30.13], [-3.59, 13.22, 29.19], [-8.08, 7.23, 28.29], [4.77, 6.93, 27.67], [-2.08, 10.23, 39.04], [-2.39, 12.32, 38.52], [-3.29, 11.13, 37.55], [-1.19, 11.43, 36.66], [-3.29, 11.13, 35.82], [-2.39, 12.32, 34.89], [-5.65, 5.44, 34.22], [0.02, 10.53, 32.58], [-5.65, 5.44, 31.91], [-1.19, 11.43, 30.99], [-3.29, 11.13, 30.12], [-1.19, 11.43, 29.26], [-5.65, 5.43, 28.43], [-2.31, 12.25, 27.59]], "largest_force_eV_per_A": 0.037}, "notes_on_the_results": {"warnings": ["The joined cell has rearranged, moving an atom of Al in AgAlTe₂ by 1.7 Å, and another search could end elsewhere.", "The crystals have begun to react or mix, and the values include that. These atoms have lost at least half of their shortest bonds to their own crystal, and are bonded to the other: 2 Te of AgAlTe₂ (from Al to V)."]}, "run_times": ["structure search with the learned potential PET-MAD and D3 (240 atoms): 394 s on 16 vCPUs (AMD EPYC).", "r²SCAN+rVV10 potentials and edges of a bulk crystal in our DFT code (8 atoms): 5 s on 16 vCPUs (AMD EPYC).", "HSE06 band edges of a bulk crystal in our DFT code (8 atoms): 17 s on 16 vCPUs (AMD EPYC).", "r²SCAN+rVV10 relaxation of a slab in our DFT code, 3 runs (72 to 240 atoms): 119 to 931 s each on 16 vCPUs (Intel Xeon).", "r²SCAN+rVV10 single point of a slab in our DFT code (240 atoms): 539 s on 60 vCPUs (AMD EPYC).", "r²SCAN+rVV10 single point of a slab in our DFT code, 2 runs (72 to 168 atoms): 86 to 267 s each on 16 vCPUs (Intel Xeon)."]}